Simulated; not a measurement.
{"subject": "a clean grain boundary", "material": "MoSi2 (C11b)", "boundary": "(431) twin boundary", "method": "Plane-wave PAW DFT in our DFT code, at 0 K, without vibrations or spin–orbit coupling. The cell is a periodic bicrystal of 108 atoms, with two equivalent boundaries about 12 Å apart. r²SCAN relaxed its atoms (to 0.01 eV/Å, from a shaken start in place of the program's test for saddles) and its third vector, with the other two held at r²SCAN's bulk lattice. The boundary's energy is the bicrystal's excess over the perfect crystal, on the same k-points in the plane. The work of separation is the energy to part one boundary into two faces in the same repeat, so it has no plastic work and no larger reconstruction. The faces are as the cut leaves them, and may keep part of the boundary. r²SCAN relaxed the faces on a coarser mesh, and their energy is on the bicrystal's. The values in PBEsol and RPBE are single points on r²SCAN's structures, scaled evenly to each method's own bulk volume. The bicrystal's mesh has 52 k-points, a Gaussian smearing of 0.15 eV is extrapolated to none, and the smooth cutoff's middle is 450 eV in r²SCAN, 450 eV in PBEsol and 450 eV in RPBE. The search for lower electronic states was on for these energies.", "search": "Potentials only proposed the structures. 1,204 trials, many with annealing, varied the grains' slide and the boundary's number of atoms, in repeats of up to 2 coincidence cells, at the crystal's own composition. Most ran on the learned potential NEP89, and the learned potential PET-MAD ranked the best. The first two searches, which were independent, ended on the same energy. r²SCAN relaxed 6 candidates, and this is the lowest that ended soundly, or the simplest within 0.003 J/m² plus 0.7% of it. The cut is the weakest that the potential found among 105 flat and wavy ones.", "lab_check": "Our energies of conducting compounds' boundaries have no lab check, as we found no usable measurement.", "our_tests": "These are of samples from all our crystals. Of 62 boundaries searched again, about three times as long and from other seeds, 4 fell by 3 to 5% in energy and no other by over 1%. In 30, grains 1.7 times as thick changed the energy by 1.3% on average (at most 6.5%), and the excess volume by 0.03 Å (10% of its mean). Relaxing 13 again, with no symmetry and the program's own tolerances and test for saddles, left 12 within 0.5%, while one grain of the other transformed. On six, VASP's r²SCAN was within 3% of our DFT code's in the work of separation, and in the energy within 4%, or 0.003 J/m² for a twin of 0.02.", "doubts": ["Its work of separation is an upper bound, as a larger repeat or a further search may find a weaker cut."], "geometry": {"relation": "The upper grain is the lower one turned by 180° about the boundary's normal.", "disorientation_deg": 19, "lower_grain's_directions": {"x": "[1-1-1]"}, "r²SCAN_lattice_constants_A": [3.202, 3.202, 7.818], "in_series": ["twins by 180° about the boundary's normal"]}, "boundary_energy_J_m2": {"r²SCAN": 1.594, "PBEsol": 1.573, "RPBE": 1.418}, "work_of_separation_J_m2": {"r²SCAN": 3.14, "PBEsol": 3.52, "RPBE": 2.73}, "agreement": "The methods agree on the sign of the boundary's energy, and span 11% of r²SCAN's value. The methods agree on the sign of the work of separation, and span 25% of r²SCAN's value.", "r²SCAN_form": {"about": "A bond joins unlike atoms within 3.28 Å, so any between like atoms go uncounted. An atom is disturbed if its nearest shells, of twelve or more atoms, lie, as a root mean square, over a tenth of the shortest bond from their places in either grain. A hole's radius is the distance from its middle to the nearest nucleus. Counts are for one boundary.", "excess_volume_A3_per_A2": 0.2, "repeat_in_coincidence_cells": 1, "repeat's_area_A2": 62.8, "the_boundary's_plane_is": "no mirror or glide plane", "disturbed_atoms_per_nm2": 38.2, "net_bonds_missing_per_nm2": 8.0, "bonds_cut_in_separation_per_nm2": 17.5, "shortest_distances_A": {"bicrystal": {"Mo–Mo": 3.04, "Mo–Si": 2.41, "Si–Si": 2.39}, "bulk": {"Mo–Mo": 3.2, "Mo–Si": 2.6, "Si–Si": 2.58}}, "roomiest_hole's_radius_A": {"bicrystal": 2.23, "bulk": 1.73}}, "r²SCAN_sites": {"about": "The 12 most disturbed of the boundary's unlike sites, and then the bulk's.", "columns": ["element", "height_over_the_boundary_A", "in_each_repeat", "bonds", "shortest_bond_A", "mean_bond_A", "voronoi_volume_A3", "bader_charge_e"], "rows": [["Si", 0.37, 1, 4, 2.42, 2.5, 13.6, -0.13], ["Si", -0.74, 1, 4, 2.41, 2.51, 13.5, -0.08], ["Mo", 0.34, 1, 9, 2.47, 2.57, 13.4, 0.11], ["Mo", -0.71, 1, 9, 2.5, 2.57, 13.6, 0.21], ["Mo", 1.19, 1, 9, 2.41, 2.55, 13.3, 0.1], ["Si", -1.92, 1, 5, 2.55, 2.63, 14.5, -0.08], ["Si", 0.35, 1, 5, 2.49, 2.65, 14.3, -0.06], ["Si", 1.58, 1, 5, 2.56, 2.68, 14.3, -0.12], ["Si", 1.45, 1, 5, 2.51, 2.6, 13.3, -0.09], ["Si", -0.76, 1, 5, 2.6, 2.64, 14.0, -0.12], ["Mo", -1.82, 1, 10, 2.42, 2.63, 13.5, 0.21], ["Si", -1.51, 1, 5, 2.47, 2.61, 14.5, -0.06], ["Mo", "bulk", null, 10, 2.6, 2.61, 13.3, 0.16], ["Si", "bulk", null, 5, 2.6, 2.61, 13.4, -0.08]]}, "r²SCAN_other_forms": [{"repeat_in_coincidence_cells": 1, "boundary_energy_J_m2": 1.712, "excess_volume_A3_per_A2": 0.22}, {"repeat_in_coincidence_cells": 2, "boundary_energy_J_m2": 1.74, "excess_volume_A3_per_A2": 0.2}], "r²SCAN_structure": {"about": "The relaxed bicrystal, in Cartesian Å. One boundary lies at z = 11.69, and the other at about 0.", "cell": [[4.517, 0.0, 0.0], [1.092, 13.9, 0.0], [0.0, 0.0, 23.376]], "atoms": ["Mo 4.54 1.01 0.34", "Si 3.36 13.56 0.35", "Si 2.30 2.24 0.37", "Si 1.10 12.45 0.81", "Mo 3.31 11.21 1.19", "Si 1.12 9.99 1.33", "Si 3.40 8.51 1.45", "Mo 1.14 7.22 1.51", "Si 3.39 5.93 1.58", "Si 1.15 4.70 1.91", "Mo 3.41 3.43 2.16", "Si 1.09 2.12 2.43", "Si 3.38 0.81 2.62", "Mo 2.22 13.47 2.95", "Si 4.47 12.20 3.15", "Si 2.22 10.91 3.41", "Mo 4.48 9.58 3.54", "Si 2.22 8.28 3.73", "Si 4.51 7.01 3.87", "Mo 2.25 5.75 4.09", "Si 4.51 4.47 4.29", "Si 2.27 3.18 4.47", "Mo 4.49 1.89 4.73", "Si 2.23 0.58 4.99", "Si 1.10 13.20 5.23", "Mo 3.36 11.88 5.49", "Si 1.08 10.61 5.71", "Si 3.37 9.33 5.90", "Mo 1.10 8.05 6.08", "Si 3.36 6.75 6.26", "Si 1.15 5.48 6.42", "Mo 3.39 4.19 6.59", "Si 1.12 2.88 6.81", "Si 3.37 1.58 7.04", "Mo 1.12 0.29 7.31", "Si 4.47 12.94 7.60", "Si 2.22 11.65 7.84", "Mo 4.48 10.32 8.08", "Si 2.21 9.02 8.27", "Si 4.51 7.76 8.49", "Mo 2.25 6.50 8.60", "Si 4.51 5.20 8.73", "Si 2.29 3.89 8.87", "Mo 4.51 2.63 9.01", "Si 2.24 1.38 9.41", "Si 4.48 0.20 9.76", "Mo 3.33 12.71 9.87", "Si 1.12 11.26 10.18", "Si 3.38 9.93 10.37", "Mo 1.11 8.71 10.74", "Si 1.11 6.06 10.91", "Si 3.35 7.41 10.93", "Si 1.12 3.52 10.95", "Mo 3.37 4.81 10.98", "Mo 1.06 12.89 12.03", "Si 2.25 0.34 12.04", "Si 3.31 11.66 12.06", "Si 4.50 1.45 12.50", "Mo 2.30 2.69 12.88", "Si 4.49 3.90 13.02", "Si 2.21 5.39 13.14", "Mo 4.47 6.68 13.20", "Si 2.22 7.97 13.26", "Si 4.46 9.20 13.60", "Mo 2.20 10.46 13.85", "Si 4.52 11.78 14.12", "Si 2.23 13.09 14.31", "Mo 3.39 0.43 14.64", "Si 1.14 1.70 14.84", "Si 3.38 2.99 15.10", "Mo 1.13 4.32 15.23", "Si 3.39 5.62 15.42", "Si 1.10 6.89 15.55", "Mo 3.36 8.15 15.78", "Si 1.10 9.43 15.98", "Si 3.34 10.72 16.16", "Mo 1.12 12.01 16.42", "Si 3.38 13.32 16.68", "Si 4.51 0.70 16.92", "Mo 2.25 2.02 17.18", "Si 4.53 3.29 17.40", "Si 2.24 4.57 17.59", "Mo 4.51 5.85 17.77", "Si 2.25 7.15 17.94", "Si 4.46 8.42 18.11", "Mo 2.22 9.71 18.28", "Si 4.49 11.02 18.50", "Si 2.24 12.31 18.73", "Mo 4.49 13.61 19.00", "Si 1.14 0.96 19.29", "Si 3.39 2.25 19.53", "Mo 1.13 3.58 19.76", "Si 3.40 4.88 19.95", "Si 1.10 6.14 20.17", "Mo 3.36 7.39 20.29", "Si 1.10 8.70 20.41", "Si 3.32 10.01 20.56", "Mo 1.09 11.27 20.70", "Si 3.37 12.52 21.10", "Si 1.13 13.70 21.45", "Mo 2.28 1.19 21.56", "Si 4.49 2.64 21.87", "Si 2.23 3.97 22.06", "Mo 4.50 5.19 22.42", "Si 4.50 7.84 22.60", "Si 2.26 6.49 22.62", "Si 4.49 10.38 22.64", "Mo 2.24 9.09 22.67"]}, "run_times": ["search for the boundary's low forms, on the learned potential NEP89 (in LAMMPS) and the learned potential PET-MAD, 2 runs: 1,175 to 1,248 s each on 16 vCPUs (AMD EPYC).", "r²SCAN relaxation of the bulk, in our DFT code (3 atoms): 138 s on 16 vCPUs (AMD EPYC).", "r²SCAN relaxation of one form of the boundary, with single points of it and of the perfect crystal, in our DFT code, 5 runs (108 to 114 atoms): 321 to 879 s each on 16 vCPUs (AMD EPYC, Intel Xeon).", "r²SCAN relaxation of one form of the boundary, with single points of it and of the perfect crystal, in our DFT code (216 atoms): 552 s on 32 vCPUs (AMD EPYC).", "r²SCAN single points of the bicrystal and the perfect crystal, in our DFT code, 3 runs (108 to 216 atoms): 395 to 1,321 s each on 32 vCPUs (AMD EPYC).", "search for the weakest cut, on the learned potential PET-MAD (108 atoms): 122 s on 16 vCPUs (AMD EPYC).", "r²SCAN relaxation and single point of the cleaved cell, in our DFT code (108 atoms): 714 s on 32 vCPUs (Intel Xeon).", "PBEsol relaxation of the bulk, in our DFT code (3 atoms): 99 s on 16 vCPUs (AMD EPYC).", "PBEsol single points of the bicrystal and the perfect crystal, in our DFT code (108 atoms): 316 s on 16 vCPUs (AMD EPYC).", "PBEsol single point of the cleaved cell, in our DFT code (108 atoms): 323 s on 32 vCPUs (Intel Xeon).", "RPBE relaxation of the bulk, in our DFT code (3 atoms): 151 s on 16 vCPUs (AMD EPYC).", "RPBE single points of the bicrystal and the perfect crystal, in our DFT code (108 atoms): 336 s on 16 vCPUs (AMD EPYC).", "RPBE single point of the cleaved cell, in our DFT code (108 atoms): 259 s on 32 vCPUs (AMD EPYC)."]}